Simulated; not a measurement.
{"material": "I4/mcm Ir₃Si(001) on P6₃mc CdSe(11-20)", "family": "metals on semiconductors and insulators", "design": {"substrate": "CdSe", "film": "Ir3Si", "fit": 1}, "method": "One abrupt interface between two stoichiometric slabs in vacuum, at 0 K, with the film strained to the substrate. Indices are on the axes of each space group's standard setting. Each crystal was relaxed beforehand in r²SCAN+rVV10 in VASP. The learned potential PET-MAD ranked its faces and endings, and with D3 chose the arrangement, and but for magnetic metals and some other magnets set the film's thinning and inner displacements and each slab's far face, which DFT holds as they are. r²SCAN+rVV10 in our DFT code (PAW, 480 eV, dipole correction) relaxed up to 6 Å on each side of the interface, and the same atoms of each slab alone, for up to three pairs of endings. The values are those of the pair with the highest work of separation less the cost of its two cuts, which is the potential's less what the bare slabs gain in DFT. Band edges are those of the unstrained bulk crystals in HSE06, plus any spin–orbit shift from r²SCAN in VASP, lined up by the atoms' potentials in each slab's middle, and followed to the interface along any field there.", "check_against_measurements": {"summary": "The barriers were compared with published measurements on 249 pairs, whatever face was measured and with a pair's two barriers related by its measured gap, and were 0.45 eV off for electrons and 0.53 for holes (root mean square), with the largest misses on wide gaps. Their differences between two substrates under one metal beat predicting none, though for electrons only narrowly without the gaps of over 5 eV, but those between two metals on one substrate didn't: they were 0.44 eV off against 0.38, though 70% of those measured at 0.2 eV or more had the right sign. The works were compared with those of 62 pairs, mostly from liquid drops on ceramics or glass and then raised by 28% (the median by which the solid metals' calculated surface energies exceed their liquids' measured surface tensions), and were 0.76 J/m² too high on average, most of all on nitrides, SiC and diamond, and their differences were worse than predicting none (1.04 against 0.54 J/m²). The dipole is unchecked. Where two metals' barriers were calculated to differ by 0.65 eV or more, the measured difference was typically a third of that, so a ranking of metals is the calculation's, and may not hold in real contacts. The 25 electron barriers that were calculated at 0.6 eV or less, with 1.5 eV or more for holes, were 0.5 eV too low on average. About a fifth of the library was added after this comparison: most of its magnets, ordered alloys and semimetals, every crystal of over 24 atoms, and those with Pr, Nd or a noble gas. Eleven electron barriers with those metals, seven of them Cr's, were then 0.77 eV off, or 0.43 without Cr on BN, which was 2.2 eV too low. Three more were stopped unfinished.", "properties": {"electron barrier": {"bar": "missed, with an error in a change of substrate of 0.63 eV, against a bar of 0.40 and 1.31 for predicting no change", "least_change_taken_as_resolved": "0.65 eV"}, "hole barrier": {"bar": "missed, with an error in a change of substrate of 0.80 eV, against a bar of 0.40 and 1.71 for predicting no change", "least_change_taken_as_resolved": "0.8 eV"}}, "failed": {"a barrier's change between two metals on one substrate": "an error of 0.44 eV, against a bar of 0.40 and 0.38 for predicting no change", "work of separation": "an error in a change of 1.04 J/m², against a bar of 0.45 and 0.54 for predicting no change"}}, "known_limit": "Against measurements of liquid metals on crystals with a gap, this method's works of separation did worse than predicting no change. They are those of ideal, clean faces, and can be many times the measured ones, above all on diamond, SiC and nitrides.", "warnings": ["Nothing tests how far the two crystals would react in time, or whether this interface could be grown. Other faces, endings or oxygen contents can give very different values."], "caution": "Some of these results are doubtful; see the notes after them.", "substrate": {"formula": "CdSe", "space_group": "P6_3mc", "lattice_lengths_A": [4.328, 4.328, 7.049], "face": "(11-20)", "cells_in_the_ending": 1, "outer_planes_before_relaxing": "Cd₂Se₂, Cd₂Se₂ at 2.2 Å", "on_the_relaxed_bare_face": "each element's outermost atom lies at a depth of 0.0 Å for Se and 0.7 Å for Cd", "hse06_gap_eV": 1.46, "r2scan_rvv10_gap_without_spin_orbit_coupling_eV": 1.08, "spin_orbit_coupling_included": true, "bare_ionisation_energy_eV": 6.15, "bare_electron_affinity_eV": 4.69}, "film": {"formula": "Ir3Si", "space_group": "I4/mcm", "lattice_lengths_A": [5.228, 5.228, 7.962], "face": "(001)", "cells_in_the_ending": 1, "outer_planes_before_relaxing": "Ir₄, Ir₂Si₂ at 2.0 Å", "on_the_relaxed_bare_face": "each element's outermost atom lies at a depth of 0.0 Å for Ir and 1.9 Å for Si", "note": "The lattice lengths are the unstrained crystal's, and the bare levels the strained film's.", "bare_work_function_eV": 5.38}, "fit": "2 cells of Ir₃Si(001) on 1 of CdSe(11-20), with [1-10] along [0001], in 52.8 Å² and 92 atoms; the film is strained by +1.4% and −4.7% in the plane and +1.3% along its normal", "values": {"electron_barrier_eV": -0.36, "hole_barrier_eV": 1.82, "work_of_separation_J_per_m2": 2.28, "shortest_distance_across_A": 2.51, "interface_dipole_eV": 1.05}, "standard_errors": {"electron_barrier_eV": 0.36, "hole_barrier_eV": 0.36, "interface_dipole_eV": 0.36}, "definitions": {"electron_barrier_eV": "The substrate's conduction edge less the Fermi level.", "hole_barrier_eV": "The Fermi level less the substrate's valence edge.", "work_of_separation_J_per_m2": "The energy to part the interface into two relaxed slabs, with the film still strained.", "shortest_distance_across_A": "The shortest distance between an atom of the substrate and one of the film.", "interface_dipole_eV": "How far joining raises the film's levels against the substrate's, from where a common vacuum level puts them.", "standard_errors": "Rough allowances for tied endings, a field in a slab, charge in r²SCAN's bands or a semimetal's gap on the k-mesh. They aren't statistical, and leave out the method's own error."}, "search": ["the learned potential PET-MAD, with D3's dispersion, relaxed 32 placings of 2 pairs of endings, and has a work of separation of 2.00 J/m² for this one", "CdSe ends, before relaxing and in one cell of its face, in Cd₂Se₂, Cd₂Se₂ at 2.2 Å", "Ir₃Si ends, before relaxing and in one cell of its face, in Ir₄, Ir₂Si₂ at 2.0 Å"], "other_endings": ["in the same DFT with Ir₃Si ending in Ir₂Si₂, Ir₄ at 2.0 Å, which ranks 0.88 J/m² behind: electron barrier 0.56 eV, hole barrier 0.90 eV, dipole −0.26 eV and work of separation 1.37 J/m², with a bare work function of 4.99 eV for Ir₃Si and Ir–Se nearest across (its joined cell's furthest atom, of Ir, moved 0.72 Å)"], "bonding": "shortest distance across 2.51 Å (Ir–Se, the film's atom first); contacts within 1.17 times their covalent radii and 0.7 Å of both atoms' shortest: Ir–Se 15.1 per nm² at 2.51–2.60 Å, Ir–Cd 15.1 per nm² at 2.72–2.89 Å", "structure": {"cell_A": [[7.049, 0.0, 0.0], [0.0, 7.497, 0.0], [0.0, 0.0, 48.0]], "symbols": "Cd Cd Se Se Cd Cd Se Se Cd Cd Se Se Cd Cd Se Se Cd Cd Se Se Cd Cd Se Se Cd Cd Se Se Cd Cd Se Se Cd Cd Se Se Cd Cd Se Se Cd Cd Se Se Ir Ir Si Si Ir Ir Ir Ir Ir Ir Si Si Ir Ir Ir Ir Ir Ir Si Si Ir Ir Ir Ir Ir Ir Si Si Ir Ir Ir Ir Ir Ir Si Si Ir Ir Ir Ir Ir Ir Si Si Ir Ir Ir Ir", "substrate_atoms": 44, "positions_from_the_learned_potential_A": [[6.67, 4.56, 7.65], [3.14, 2.93, 7.65], [4.26, 5.13, 6.96], [0.74, 2.36, 6.96], [7.03, 1.24, 9.2], [3.5, 6.25, 9.2], [4.35, 1.27, 9.29], [0.82, 6.22, 9.29], [7.02, 4.98, 11.47], [3.49, 2.51, 11.47], [4.36, 5.01, 11.41], [0.84, 2.48, 11.41], [7.05, 1.25, 13.59], [3.52, 6.25, 13.59], [4.39, 1.25, 13.59], [0.87, 6.25, 13.59], [7.05, 5.0, 15.76], [3.52, 2.5, 15.76], [4.39, 5.0, 15.76], [0.87, 2.5, 15.76], [7.05, 1.25, 17.92], [3.52, 6.25, 17.92], [4.39, 1.25, 17.92], [0.87, 6.25, 17.92], [7.05, 5.0, 20.09], [3.52, 2.5, 20.09], [4.39, 5.0, 20.09], [0.87, 2.5, 20.09], [7.05, 1.25, 22.25], [3.52, 6.25, 22.25], [4.39, 1.25, 22.25], [0.87, 6.25, 22.25], [7.0, 4.98, 24.33], [3.48, 2.53, 24.33], [4.36, 5.0, 24.46], [0.84, 2.51, 24.45], [7.03, 1.23, 26.55], [3.5, 6.29, 26.55], [4.39, 1.27, 26.49], [0.86, 6.25, 26.49], [0.23, 5.57, 28.87], [3.76, 1.95, 28.87], [3.79, 5.62, 29.27], [0.26, 1.88, 29.27], [0.27, 1.88, 40.99], [0.26, 5.63, 40.99], [5.55, 3.75, 41.04], [2.03, 3.75, 41.01], [5.55, 1.42, 38.99], [2.03, 2.34, 38.99], [0.71, 0.0, 38.96], [6.88, 3.75, 38.96], [0.27, 5.63, 36.98], [0.27, 1.88, 36.98], [2.03, 3.75, 37.01], [5.55, 3.75, 36.93], [2.03, 1.41, 34.96], [5.55, 2.34, 34.97], [0.71, 3.75, 34.96], [6.87, 0.0, 34.96], [0.27, 1.89, 32.97], [0.26, 5.62, 32.95], [5.57, 3.74, 33.01], [2.04, 3.75, 32.91], [5.53, 1.39, 30.94], [2.05, 2.36, 30.93], [0.73, 7.49, 31.02], [6.86, 3.75, 30.98], [3.79, 5.63, 40.99], [3.79, 1.88, 40.99], [2.03, 7.5, 41.04], [5.55, 0.0, 41.01], [2.03, 5.17, 38.99], [5.55, 6.08, 38.99], [4.23, 3.75, 38.96], [3.35, 0.0, 38.96], [3.79, 1.88, 36.98], [3.79, 5.63, 36.98], [5.55, 0.0, 37.01], [2.03, 0.0, 36.93], [5.55, 5.16, 34.96], [2.03, 6.09, 34.97], [4.24, 0.01, 34.96], [3.35, 3.75, 34.96], [3.79, 5.63, 32.97], [3.79, 1.88, 32.95], [2.05, 7.49, 33.01], [5.56, 0.0, 32.91], [2.01, 5.14, 30.94], [5.58, 6.11, 30.93], [4.25, 3.75, 31.02], [3.34, 0.01, 30.99]], "relaxed_positions_A": [[6.67, 4.56, 7.65], [3.14, 2.93, 7.65], [4.26, 5.13, 6.96], [0.74, 2.36, 6.96], [7.03, 1.24, 9.2], [3.5, 6.25, 9.2], [4.35, 1.27, 9.29], [0.82, 6.22, 9.29], [7.02, 4.98, 11.47], [3.49, 2.51, 11.47], [4.36, 5.01, 11.41], [0.84, 2.48, 11.41], [7.05, 1.25, 13.59], [3.52, 6.25, 13.59], [4.39, 1.25, 13.59], [0.87, 6.25, 13.59], [7.05, 5.0, 15.76], [3.52, 2.5, 15.76], [4.39, 5.0, 15.76], [0.87, 2.5, 15.76], [7.05, 1.25, 17.92], [3.52, 6.25, 17.92], [4.39, 1.25, 17.92], [0.87, 6.25, 17.92], [7.05, 5.0, 20.09], [3.52, 2.5, 20.09], [4.39, 5.0, 20.09], [0.87, 2.5, 20.09], [7.05, 1.25, 22.25], [3.52, 6.25, 22.25], [4.39, 1.25, 22.25], [0.87, 6.25, 22.25], [6.98, 4.96, 24.35], [3.46, 2.54, 24.35], [4.35, 5.02, 24.44], [0.83, 2.49, 24.44], [7.03, 1.23, 26.6], [3.49, 6.29, 26.6], [4.37, 1.28, 26.46], [0.84, 6.23, 26.46], [0.26, 5.57, 28.89], [3.79, 1.93, 28.89], [3.81, 5.62, 29.24], [0.29, 1.86, 29.24], [0.28, 1.88, 41.0], [0.28, 5.63, 41.0], [5.57, 3.75, 41.05], [2.05, 3.75, 41.02], [5.57, 1.42, 39.0], [2.05, 2.34, 39.0], [0.72, 0.0, 38.97], [6.89, 3.75, 38.97], [0.28, 5.63, 36.99], [0.28, 1.88, 36.99], [2.04, 3.75, 37.02], [5.57, 3.75, 36.94], [2.05, 1.39, 34.97], [5.57, 2.37, 34.96], [0.74, 3.75, 34.97], [6.87, 0.0, 34.97], [0.29, 1.88, 32.94], [0.29, 5.62, 32.94], [5.58, 3.75, 32.98], [2.05, 3.75, 32.93], [5.56, 1.4, 30.97], [2.06, 2.35, 30.95], [0.74, 7.5, 30.99], [6.88, 3.75, 30.98], [3.81, 5.63, 41.0], [3.81, 1.88, 41.0], [2.05, 7.5, 41.05], [5.57, 0.0, 41.02], [2.05, 5.17, 39.0], [5.57, 6.09, 39.0], [4.25, 3.75, 38.97], [3.37, 0.0, 38.97], [3.81, 1.88, 36.99], [3.81, 5.63, 36.99], [5.57, 0.0, 37.02], [2.05, 0.0, 36.94], [5.57, 5.13, 34.97], [2.04, 6.12, 34.97], [4.26, 0.01, 34.97], [3.35, 3.75, 34.97], [3.81, 5.63, 32.94], [3.8, 1.88, 32.94], [2.05, 7.5, 32.99], [5.57, -0.0, 32.93], [2.03, 5.15, 30.96], [5.59, 6.1, 30.96], [4.26, 3.75, 30.99], [3.36, 0.0, 30.98]], "largest_force_eV_per_A": 0.025}, "notes_on_the_results": {"warnings": ["The Fermi level has reached r²SCAN's own conduction band, whose carriers hold it back, so the barriers are less sure. The edges are read just behind the relaxed atoms.", "A negative barrier's size isn't reliable, since the edges were corrected after the charge had settled, and the k-mesh misses the band's extremum. It means that there is little or no barrier, and that the other is about the gap.", "The crystals have begun to react or mix, and the values include that. These atoms have lost at least half of their shortest bonds to their own crystal, and are bonded to the other: 2 Cd of CdSe (from Se to Ir) and 2 Se of CdSe (from Cd to Ir)."]}, "run_times": ["structure search with the learned potential PET-MAD and D3 (92 atoms): 246 s on 16 vCPUs (AMD EPYC).", "r²SCAN+rVV10 potentials and edges of a bulk crystal in our DFT code (4 atoms): 6 s on 16 vCPUs (AMD EPYC).", "HSE06 band edges of a bulk crystal in our DFT code (4 atoms): 26 s on 16 vCPUs (Intel Xeon).", "r²SCAN+rVV10 relaxation of a slab in our DFT code, 5 runs (44 to 92 atoms): 39 to 239 s each on 16 vCPUs (AMD EPYC).", "r²SCAN+rVV10 single point of a slab in our DFT code, 5 runs (44 to 92 atoms): 41 to 442 s each on 16 vCPUs (AMD EPYC)."]}